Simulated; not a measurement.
{"material": "amorphous Si₇₄La₂₆ oxynitride with 17% N", "family": "silicate, aluminate and oxynitride glasses", "design": {"Al": 0, "Mg": 0, "Sr": 0, "La": 26, "Y": 0, "Sc": 0, "Ta": 0, "Ti": 0, "nitrogen": 17}, "nominal_atomic_percent": {"Si": 27.17, "La": 9.55, "O": 52.52, "N": 10.76}, "method": "One small cell of this glass, which a learned potential quenched from the melt. r²SCAN in the DFT code relaxed the atoms without spin, in a cell whose volume the potential had set, and HSE06 was run on the result. A gap lies between a cell's highest filled and lowest empty levels at Γ, so tail and defect states count. The formation energy is from the elements' crystals and O₂ and N₂ molecules, with no correction. The quench is many orders of magnitude faster than any real melt's, and the glass has no hydrogen or pores, so a deposited film may be denser or lighter. This composition may crystallise, unmix or lose nitrogen when it is really melted.", "check_against_measurements": "None of these values has been checked against measurements.", "atoms_in_the_cell": {"La": 8, "N": 8, "O": 42, "Si": 21}, "shows_crystalline_order": false, "formation_energy_ev_per_atom": -2.78, "r2scan_gap_ev": 3.579, "hse06_gap_ev": 4.6, "relaxation": {"converged": true, "steps": 8, "energy_change_ev": -0.165, "largest_force_left_ev_per_angstrom": 0.062}, "structure_from_the_learned_potential": {"cubic_cell_side_angstrom": 10.422, "positions_angstrom": {"La": [[7.223, 7.305, 7.232], [6.261, 0.884, 9.136], [1.898, 10.39, 9.402], [2.824, 1.246, 2.837], [8.783, 6.712, 3.509], [3.626, 6.209, 8.538], [6.482, 3.881, 5.854], [7.924, 4.819, 9.667]], "N": [[3.715, 1.946, 9.491], [1.255, 4.853, 5.286], [4.203, 4.676, 5.24], [4.32, 2.779, 1.721], [0.593, 0.414, 1.102], [9.579, 2.928, 1.373], [4.923, 7.977, 1.391], [1.506, 6.687, 7.414]], "O": [[7.65, 6.135, 5.267], [2.309, 7.39, 1.576], [0.558, 5.374, 1.788], [9.331, 3.561, 8.367], [2.908, 3.709, 7.391], [2.797, 7.026, 4.98], [10.093, 9.389, 3.451], [8.214, 1.497, 7.143], [6.728, 4.944, 7.738], [1.878, 3.192, 0.661], [5.19, 6.725, 3.807], [4.912, 6.969, 6.537], [7.008, 0.86, 4.939], [0.287, 7.677, 5.16], [6.653, 9.372, 10.137], [9.088, 1.258, 9.592], [1.137, 3.205, 3.132], [2.449, 2.423, 5.245], [6.806, 9.749, 7.192], [3.875, 4.654, 10.096], [5.211, 2.268, 7.26], [10.181, 7.972, 1.425], [6.503, 6.809, 9.762], [8.212, 5.187, 1.751], [9.214, 6.685, 8.395], [7.179, 7.653, 1.93], [7.003, 3.158, 2.886], [0.393, 8.826, 8.766], [2.721, 1.073, 7.219], [8.661, 0.045, 1.509], [1.159, 10.366, 5.427], [0.067, 2.324, 5.442], [6.098, 0.864, 2.382], [3.059, 9.947, 1.237], [9.01, 9.633, 5.806], [4.366, 0.514, 4.287], [6.734, 2.558, 0.352], [3.298, 8.308, 9.672], [0.431, 1.367, 7.655], [6.207, 9.079, 3.818], [0.932, 6.476, 9.915], [9.27, 4.092, 3.878]], "Si": [[0.719, 3.723, 1.627], [1.428, 6.559, 5.766], [5.877, 0.256, 3.877], [9.543, 1.266, 0.767], [3.405, 8.426, 0.878], [2.769, 3.983, 5.737], [4.296, 6.365, 5.143], [1.361, 1.428, 6.197], [9.446, 2.005, 8.146], [5.759, 7.867, 2.84], [0.321, 3.626, 4.527], [10.417, 9.313, 5.035], [0.903, 6.816, 1.052], [10.06, 9.614, 1.831], [5.952, 2.396, 1.785], [6.365, 7.982, 0.427], [8.452, 3.756, 2.423], [3.556, 3.191, 0.254], [7.753, 0.189, 6.236], [0.336, 7.228, 8.521], [3.691, 2.284, 7.837]]}}, "structure_relaxed_by_dft": {"cubic_cell_side_angstrom": 10.422, "positions_angstrom": {"La": [[7.192, 7.328, 7.225], [6.259, 0.872, 9.144], [1.893, 10.344, 9.387], [2.829, 1.233, 2.822], [8.808, 6.658, 3.513], [3.663, 6.179, 8.535], [6.472, 3.84, 5.921], [7.934, 4.858, 9.663]], "N": [[3.749, 1.924, 9.495], [1.238, 4.86, 5.303], [4.178, 4.704, 5.331], [4.359, 2.735, 1.717], [0.612, 0.431, 1.085], [9.598, 2.93, 1.375], [4.916, 7.982, 1.419], [1.505, 6.702, 7.396]], "O": [[7.667, 6.148, 5.242], [2.297, 7.39, 1.549], [0.552, 5.387, 1.778], [9.282, 3.57, 8.294], [2.873, 3.689, 7.427], [2.776, 7.036, 4.952], [10.124, 9.468, 3.441], [8.198, 1.481, 7.153], [6.645, 4.972, 7.757], [1.904, 3.211, 0.657], [5.179, 6.703, 3.822], [4.907, 7.02, 6.518], [7.046, 0.85, 4.917], [0.267, 7.689, 5.144], [6.631, 9.368, 10.169], [9.123, 1.279, 9.587], [1.156, 3.225, 3.122], [2.412, 2.45, 5.257], [6.802, 9.755, 7.17], [3.926, 4.634, 10.098], [5.188, 2.255, 7.25], [10.184, 7.996, 1.413], [6.478, 6.799, 9.792], [8.18, 5.169, 1.776], [9.197, 6.664, 8.36], [7.174, 7.656, 1.982], [7.031, 3.113, 2.896], [0.37, 8.801, 8.751], [2.715, 1.062, 7.216], [8.672, 0.068, 1.495], [1.173, 10.36, 5.442], [0.043, 2.293, 5.404], [6.14, 0.824, 2.365], [3.074, 9.94, 1.242], [9.022, 9.637, 5.8], [4.411, 0.621, 4.295], [6.775, 2.553, 0.354], [3.322, 8.295, 9.676], [0.42, 1.386, 7.646], [6.146, 9.073, 3.866], [0.881, 6.45, 9.9], [9.283, 4.088, 3.873]], "Si": [[0.741, 3.735, 1.62], [1.421, 6.582, 5.757], [5.893, 0.265, 3.872], [9.568, 1.275, 0.755], [3.403, 8.419, 0.875], [2.744, 3.991, 5.78], [4.274, 6.388, 5.158], [1.352, 1.427, 6.209], [9.431, 2.02, 8.131], [5.74, 7.859, 2.87], [0.339, 3.619, 4.523], [0.002, 9.33, 5.024], [0.893, 6.827, 1.025], [10.073, 9.637, 1.814], [5.994, 2.357, 1.778], [6.358, 7.974, 0.461], [8.456, 3.735, 2.428], [3.596, 3.174, 0.252], [7.757, 0.186, 6.226], [0.315, 7.206, 8.498], [3.678, 2.275, 7.848]]}}, "run_times": ["a learned potential's quench at 7 K/ps in LAMMPS, 4 melts to a run, 4 runs (398 to 400 atoms): 3,943 to 4,114 s each on 4 vCPUs (AMD EPYC).", "a learned potential's quench of 6 small cells in LAMMPS (79 atoms): 288 s on 4 vCPUs (AMD EPYC).", "r²SCAN relaxation, 6 runs (79 atoms): 41 to 116 s each on 16 vCPUs (AMD EPYC).", "r²SCAN single point, 6 runs (79 atoms): 7 to 13 s each on 16 vCPUs (AMD EPYC, Intel Xeon).", "HSE06 single point, 6 runs (79 atoms): 14 to 27 s each on 16 vCPUs (AMD EPYC, Intel Xeon)."]}